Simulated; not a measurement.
{"formula": "BaAl2As2", "space_group": "P2_1/c", "property": "Bader charges", "method": {"name": "r²SCAN+rVV10, with Bader's analysis of the density", "program": "our DFT code", "known_error": "In our tests on over 100 crystals, our DFT code's and VASP's mean charges of an element differed by 0.01 e in the median, and by about 0.3 e at most, in perchlorates, where our DFT code's match a calculation with all the electrons."}, "notes": ["A Bader charge is not an oxidation state: in a salt it's usually smaller, and in an alloy it also counts how the atoms share the space.", "Our own script averages the atoms' charges, and gives any maximum of the density on a bond between two like atoms of a non-metal or metalloid to those atoms.", "The remaining notes are on the crystal's structure and ground state.", "The gap in r²SCAN+rVV10 is typically 20 to 30% too narrow, by our tests."], "values": {"mean_charges_e": {"Ba": 1.37, "Al": 1.36, "As": -2.04}, "mean_basin_volumes_Å3": {"Ba": 27.9, "Al": 12.7, "As": 37.8}}, "structure": {"cell": {"a": 7.598, "b": 9.882, "c": 7.598, "beta": 115.22}, "sites": [["Ba", "4e", 0.0851, 0.096, 0.2771], ["Al", "4e", 0.4402, 0.7108, 0.8755], ["Al", "4e", 0.4413, 0.0062, 0.7662], ["As", "4e", 0.2315, 0.6827, 0.0545], ["As", "4e", 0.2895, 0.1172, 0.9644]], "relaxed_in": "r²SCAN+rVV10", "starting_structure": "a guess, made by putting other elements into another crystal's structure, and relaxing or resizing it with learned potentials"}, "ground_state": {"method": "r²SCAN+rVV10", "program": "our DFT code", "energy_above_hull_meV_per_atom": 13, "magnetic_order": "none"}, "run_times": {"this_property": ["Our DFT code, r²SCAN+rVV10 single point with Bader charges (20 atoms, 90 k-points): 28 s on 16 vCPUs (AMD EPYC)."]}}